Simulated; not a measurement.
{"property": "nucleation of a metal on a surface: a small cluster, flat against heaped", "metal": "Pd", "atoms": 2, "substrate": "Ru(0001), with a quarter layer of O in hcp hollows (2×2)", "series": ["Pd clusters on Ru(0001), with a quarter layer of O in hcp hollows (2×2), by the number of atoms", "Clusters of 2 atoms on Ru(0001), with a quarter layer of O in hcp hollows (2×2), by the metal", "Clusters of 2 Pd atoms, by the substrate"], "slab": "The slab was cut from the bulk crystal, with 4 atomic layers. The lowest 2 are held at the bulk's places. Its cell has 68 atoms.", "method": "Plane-wave PAW DFT, with a dipole correction, a 3×3 k-mesh and 0.15 eV of Gaussian smearing, from which the energies are extrapolated to none. r²SCAN+rVV10 (cutoff 570 eV) chose the structures. RPBE (510 eV) and PBEsol (510 eV) relaxed those again wherever they give a value, with no wider search. All are on r²SCAN+rVV10's lattice. In the DFT code each final energy had a search for lower electronic states with collinear spins, which doesn't try every magnetic order. There is no spin–orbit, zero-point or thermal term, and no vibrations were calculated. The free atom is in each method's lowest state, which needn't be the real atom's.", "search": "The learned potentials PET-MAD-S v1.6.0 and PET-OMat-S v1.0.0 (with D3) and a third one relaxed 350 random, grown and altered starts, and any that split or came within 4.3 Å of its periodic image was dropped. r²SCAN+rVV10 at 450 eV on a 2×2 k-mesh shifted off Γ began to relax 9 of their low structures, and went on with 1, of which 1 had the full settings. A potential also chose some of the relaxations' steps, but every structure here ends on DFT's own forces (at most 0.06 eV/Å, or 0.08 in the other relaxed methods).", "definitions": "A cluster is heaped if an atom sits on top of others, or stands over 1.2 Å above one and clearly further from the slab, so an upright one counts. Any other is called flat, and can be tilted, puckered or even three-dimensional. Either may be a saddle. One under which a bond of the slab has parted counts apart, as reacted. Reactions, alloying and defects weren't searched for. But for their difference, the energies are of the lower of flat and heaped, and a positive binding is a gain.", "known_errors": "This method missed our own marks against measurements. In r²SCAN+rVV10, dimers' binding on metals had a median error of 47% (0.09 eV; always guessing the measured median gives 34%), too strong in 6 of 14, with the right sign in 10 of 11 changes over 0.1 eV. Lone atoms' binding, nearly all on metals, had a median error of 26% (0.53 eV; always guessing the measured median gives 15%), too strong in 21 of 26, with the right sign in 48 of 62 changes over 0.1 eV. Whether the flat cluster of six is the lower gave the observed wetting in 50 of 59 pairs, and wrongly said 'wets' in 9 and 'does not wet' in 0, while guessing that metals alone are wetted gets 50. No nitride, silica or passivated face was among these. A search of twice the effort from another seed, on 25 random pairs of this sort, ended over 0.1 eV lower for 8 of 129 structures and as much higher for 1 (by at most 1.2 eV, or 11% of that one's binding against free atoms). It found 6 forms that the first hadn't, and missed 3. With a denser mesh (and a metal one layer thicker) or a wider sheet, the binding per atom of 12 clusters of four against free atoms moved by at most 0.09 eV (2%). Heaped less flat moved by at most 0.11 eV (10% of its mean size), but for one case whose new search missed the lowest heap, by 2.0 eV.", "doubts": ["Bulk Pd is magnetic in r²SCAN+rVV10 and RPBE, which the real metal isn't.", "Some of these results are doubtful; see the notes after them."], "energies_eV": {"binding per atom, against lone adatoms": {"r²SCAN+rVV10": 0.04, "RPBE": -0.04, "PBEsol": 0.06}, "binding of the last atom, against a lone adatom": {"r²SCAN+rVV10": 0.08, "RPBE": -0.08, "PBEsol": 0.12}, "energy per atom over the bulk metal": {"r²SCAN+rVV10": 0.71, "RPBE": 0.51, "PBEsol": 0.71}, "binding per atom, against free atoms": {"r²SCAN+rVV10": 3.73, "RPBE": 2.59, "PBEsol": 3.73}}, "agreement_on_the_sign": {"binding per atom, against lone adatoms": "too close to tell, as a value is within 0.04 eV of zero"}, "forms_not_found": {"heaped": "The potentials' search gave no heaped structure, so DFT tried none."}, "structures_in_r²SCAN+rVV10": {"surface_cell_ang": [[10.79, 0.0], [-5.39, 9.34]], "flat": {"shape": "a line", "raised_atoms": 0, "distances_between_neighbours_ang": [2.73], "each_atom's_nearest_in_the_slab_ang": ["Ru 2.58, Ru 2.59, Ru 2.68, O 2.92, O 2.97", "Ru 2.58, Ru 2.59, Ru 2.68, O 2.91, O 2.97"], "heights_over_the_clean_slab's_highest_atom_but_H_ang": [0.97, 0.97], "largest_move_of_a_slab_atom_but_H_ang": 0.12, "bader_charge_e": -0.07, "atoms'_Hirshfeld_moments_muB": [0.0, 0.0], "moment_of_the_cell_muB": 0.0, "work_function_eV": 4.61, "binding_within_the_cluster_lifted_off_and_frozen_eV": 1.31, "binding_of_that_frozen_cluster_to_the_slab_eV": 6.15, "distance_to_its_periodic_image_ang": 8.1, "atoms_from_its_middle_ang": ["Pd -1.36 0.00 0.00", "Pd 1.36 0.00 0.00"], "nearest_slab_atoms_ang": ["Ru -1.41 1.53 -2.08", "Ru 1.41 1.53 -2.08", "Ru -2.70 -0.72 -2.09", "Ru 2.70 -0.72 -2.09", "Ru 0.00 -0.79 -2.16", "O 2.72 -2.39 -0.96", "O -2.72 -2.40 -0.96", "O 0.00 2.46 -0.96"]}}, "lone_adatom": {"binding_against_the_free_atom_eV": {"r²SCAN+rVV10": 3.69, "RPBE": 2.63, "PBEsol": 3.67}, "in_r²SCAN+rVV10": {"each_atom's_nearest_in_the_slab_ang": ["Ru 2.59, Ru 2.59, Ru 2.59"], "heights_over_the_clean_slab's_highest_atom_but_H_ang": [1.0], "largest_move_of_a_slab_atom_but_H_ang": 0.04, "bader_charge_e": -0.03, "atoms'_Hirshfeld_moments_muB": [0.0], "moment_of_the_cell_muB": 0.0, "work_function_eV": 4.79}}, "free_atom's_unpaired_electrons": {"r²SCAN+rVV10": 0.0, "RPBE": 0.0, "PBEsol": 0.0}, "bulk_metal_cohesive_energy_eV": {"r²SCAN+rVV10": 4.44, "RPBE": 3.09, "PBEsol": 4.44}, "clean_slab_in_r²SCAN+rVV10": {"work_function_eV": 5.3}, "notes_on_the_results": {"doubts": ["The clean slab is magnetic in r²SCAN+rVV10, which may be an artefact, and the energies there include whatever of that magnetism the metal quenches."]}, "run_times": ["relaxations with a learned potential, and not DFT, 5 runs (69 to 70 atoms): 1 to 13 s each on one shared H100.", "search for a cluster's structures on the learned potential PET-MAD-S v1.6.0, 2 runs (69 to 70 atoms): 181 to 337 s each on 8 vCPUs (AMD EPYC).", "search for a cluster's structures on the learned potential PET-OMat-S v1.0.0, 2 runs (69 to 70 atoms): 106 to 279 s each on 8 vCPUs (AMD EPYC).", "r²SCAN+rVV10 points of a first look at a cluster, in the DFT code, 8 runs (69 to 70 atoms): 103 to 281 s each on 8 vCPUs (AMD EPYC, AMD EPYC 9755, Intel Xeon).", "r²SCAN+rVV10 points of a first look at a cluster (first steps chosen on PET-MAD-S v1.6.0, corrected to them), in the DFT code, 3 runs (69 to 70 atoms): 136 to 213 s each on 8 vCPUs (AMD EPYC 9755, Intel Xeon).", "r²SCAN+rVV10 points of a first look at a cluster (first steps chosen on PET-OMat-S v1.0.0, corrected to them), in the DFT code, 3 runs (69 to 70 atoms): 135 to 284 s each on 8 vCPUs (AMD EPYC 9755, Intel Xeon).", "r²SCAN+rVV10 points that relax a cluster, with the search for lower states (first steps chosen on PET-MAD-S v1.6.0, corrected to them), in the DFT code (70 atoms): 1,878 s on 16 vCPUs (AMD EPYC).", "RPBE points that relax a cluster, with the search for lower states (first steps chosen on PET-MAD-S v1.6.0, corrected to them), in the DFT code (70 atoms): 544 s on 16 vCPUs (Intel Xeon).", "PBEsol points that relax a cluster, with the search for lower states (first steps chosen on PET-MAD-S v1.6.0, corrected to them), in the DFT code (70 atoms): 878 s on 16 vCPUs (Intel Xeon).", "r²SCAN+rVV10 single points of a cluster lifted off its slab, with the search for lower states, in the DFT code (2 atoms): 77 s on 8 vCPUs (AMD EPYC 9755).", "r²SCAN+rVV10 relaxation of a clean slab (68 atoms): 922 s on 16 vCPUs (AMD EPYC).", "test of whether clusters break a slab's bonds, on the learned potential PET-MAD-S v1.6.0 (72 atoms): 153 s on 4 vCPUs (Intel Xeon).", "test of whether clusters break a slab's bonds, on the learned potential PET-OMat-S v1.0.0 (72 atoms): 96 s on 4 vCPUs (AMD EPYC).", "drawing of a cluster's random starts, 14 runs (69 to 74 atoms): 2 to 6 s each on 4 vCPUs (AMD EPYC, Intel Xeon).", "r²SCAN+rVV10 points that relax a cluster, with the search for lower states, in the DFT code (69 atoms): 966 s on 16 vCPUs (AMD EPYC).", "RPBE relaxation of a clean slab, 2 runs (68 atoms): 31 to 399 s each on 16 vCPUs (AMD EPYC).", "RPBE points that relax a cluster, with the search for lower states, in the DFT code (69 atoms): 736 s on 16 vCPUs (Intel Xeon).", "PBEsol relaxation of a clean slab, 2 runs (68 atoms): 29 to 449 s each on 16 vCPUs (AMD EPYC).", "PBEsol points that relax a cluster, with the search for lower states, in the DFT code (69 atoms): 565 s on 16 vCPUs (Intel Xeon 6975P-C).", "r²SCAN+rVV10 single point of a clean slab, with the search for lower states, in the DFT code (68 atoms): 1,071 s on 16 vCPUs (AMD EPYC).", "r²SCAN+rVV10 states of a free atom in the DFT code (1 atoms): 141 s on 8 vCPUs (AMD EPYC).", "r²SCAN+rVV10 relaxation of a bulk metal in the DFT code (1 atoms): 12 s on 8 vCPUs (AMD EPYC).", "RPBE single point of a clean slab, with the search for lower states, in the DFT code (68 atoms): 249 s on 16 vCPUs (AMD EPYC).", "RPBE states of a free atom in the DFT code (1 atoms): 17 s on 8 vCPUs (AMD EPYC).", "RPBE relaxation of a bulk metal in the DFT code (1 atoms): 14 s on 8 vCPUs (AMD EPYC).", "PBEsol single point of a clean slab, with the search for lower states, in the DFT code (68 atoms): 247 s on 16 vCPUs (AMD EPYC).", "PBEsol states of a free atom in the DFT code (1 atoms): 21 s on 8 vCPUs (AMD EPYC).", "PBEsol relaxation of a bulk metal in the DFT code (1 atoms): 9 s on 8 vCPUs (AMD EPYC)."]}